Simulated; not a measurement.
{"subject": "Diffusion of Ag along the Σ5 (310)[001] symmetric tilt boundary of Mo (bcc)", "series": ["Solutes and the host's own atoms diffusing along the Σ5 (310)[001] symmetric tilt boundary of Mo (bcc), in which the moving element changes", "Diffusion of Ag along grain boundaries of Mo (bcc), in which the boundary changes", "Diffusion of Ag along the Σ5 (310)[001] symmetric tilt boundary of metals, in which the host changes"], "method": "Plane-wave PAW r²SCAN, at a cutoff of 450 eV, with no spin–orbit coupling, zero-point energy, tunnelling or entropy. The periodic cell has 130 sites and one defect, 9.3 Å from its images. Its size is fixed, as are the atoms at its second boundary, 13.2 Å away. The perfect crystal's cell has 128 sites, and meshes that are about as dense. A learned potential proposed the defect's forms and the hops between them, some of several atoms at once, within about 4.5 Å of the boundary. An optimiser of ours then relaxed on r²SCAN's forces the forms that might be lowest, and the forms and saddles of the lowest routes, aiming at 0.03 eV/Å, on 5 k-points and with a Gaussian smearing of 0.25 eV. Those runs had no spin. Hops in which atoms pass from site to site in a ring round the cell were left out. Each relaxed hop was traced from end to end, in steps that move no atom by more than about 1 Å, so a short one may have no points but its ends and its top. No frequencies were calculated. Each energy is a single point on 26 k-points, with a search for lower electronic states, extrapolated from a smearing of 0.15 eV. There the program solves a few k-points and interpolates to the rest, and the search's trials take a coarser mesh. The other methods are such single points on r²SCAN's deciding structures, on 26 k-points, scaled to their own volume of Mo: PBEsol (330 eV, lengths × 0.9932) and RPBE (330 eV, lengths × 1.008). Lengths, charges and moments are r²SCAN's. A route is a chain of hops that carries Ag on without end, at least partly along the named direction, and its migration barrier is its highest point over that defect's lowest form. A guest and its vacancy or extra atom travel together, within about half the cell's width, so routes on which they part are left out. Each activation energy counts from the lowest state in its own cell, so where the boundary binds the mover it can have a higher one than the crystal and still carry more. An activation energy adds the cost of forming that defect from the lowest state of Ag in the same cell, with the host's atoms taken from or given to the perfect crystal.", "known_errors": "In random cases without a gap, a second search, twice as hard and on another potential, changed the easiest direction's value by 0.03 eV on average (2% of the mean value), and by over 0.1 eV in 4 of 32, and the other direction's by 0.02 eV on average (1% of the mean value), and by over 0.1 eV in 3 of 32. In tests, mostly of metals' grain boundaries, a new search in a cell of about twice the area changed the easiest direction's value by 0.15 eV on average (8% of the mean value), and by over 0.1 eV in 7 of 12, and the other direction's by 0.13 eV on average (6% of the mean value), and by over 0.1 eV in 3 of 11. One ordered boundary or interface at 0 K isn't a real one, which is more disordered and has many routes.", "lab_check": "This sort missed its lab check, of activation energies in metals. Differences between guests in one metal were off by 0.41 eV, or 148% of their measured size. Differences between metals' self-diffusion were off by 0.50 eV, or 54% of their measured size. Most guests' measurements are of the triple product, which includes segregation, and were compared with the route's top over the guest in the perfect crystal. The median of three of our higher-energy boundaries stood for a polycrystal. Each was taken in its easiest direction, though a real polycrystal needs the harder ones too.", "clean_boundary": {"method": "r²SCAN", "crystal": "bcc", "sigma": 5, "disorientation_deg": 36.87, "energy_J_m2": 1.835, "excess_volume_A": 0.24, "work_of_separation_J_m2": 4.91, "roomiest_hole_radius_A": 2.19, "roomiest_hole_radius_in_the_bulk_A": 1.76, "repeat_in_coincidence_cells": 1, "found_by": "A search of 1,734 trials on interatomic potentials, ranked by the learned PET-MAD, varied the grains' slide, the boundary's number of atoms and its repeat, at the crystal's composition. r²SCAN relaxed the lowest candidates, and this is the lowest of those that ended soundly, or the simplest that ties with it."}, "doubts": ["Some of these results are doubtful; see the notes after them."], "in_the_perfect_crystal": [{"defect": "Ag on a site", "searched": {"PET-MAD": {"starts": 5, "forms": 1}, "r²SCAN": {"forms": 1}}, "forms": [{"form": "A", "Ag": {"neighbours_A": {"Mo": [2.79, 2.79, 2.79, 2.79, 2.79, 2.79, 2.79, 2.79, 3.11, 3.11, 3.11, 3.11, 3.11, 3.12]}, "next_atom_beyond_those_A": 4.46, "Voronoi_volume_A3": 16.3, "from_the_nearest_Mo_site_A": 0.0, "Bader_charge_e": -0.61}, "over_the_lowest_form_eV": {"r²SCAN": 0.0}}], "lowest_form_over_the_lowest_state_of_Ag_here_eV": {"r²SCAN": 0.0, "PBEsol": 0.0, "RPBE": 0.0}}, {"defect": "Ag in place of Mo, with one Mo vacancy", "searched": {"PET-MAD": {"starts": 25, "forms": 6, "paths": 12}, "r²SCAN": {"forms": 2, "paths": 2}}, "forms": [{"form": "A", "Ag": {"neighbours_A": {"Mo": [2.73, 2.74, 2.74, 2.84, 2.84, 2.84, 2.98, 2.98, 2.98, 2.99, 3.27, 3.27, 3.27]}, "next_atom_beyond_those_A": 4.24, "Voronoi_volume_A3": 18.1, "from_the_nearest_Mo_site_A": 0.25, "Bader_charge_e": -0.57}, "emptiest_Mo_site_before_it_was_emptied": {"neighbours_A": {"Mo": [2.73, 2.73, 2.73, 2.73, 2.73, 2.73, 2.73, 2.73, 3.15, 3.15, 3.15, 3.15, 3.15, 3.15]}, "next_atom_beyond_those_A": 4.46, "Voronoi_volume_A3": 15.6}, "nearest_atom_to_that_site_now_A": 2.48, "Ag_to_that_A": 2.48, "over_the_lowest_form_eV": {"r²SCAN": 0.0}}, {"form": "B", "Ag": {"neighbours_A": {"Mo": [2.79, 2.79, 2.79, 2.79, 2.79, 2.79, 2.8, 2.8, 3.1, 3.1, 3.1, 3.11, 3.13, 3.13]}, "next_atom_beyond_those_A": 4.44, "Voronoi_volume_A3": 16.3, "from_the_nearest_Mo_site_A": 0.02, "Bader_charge_e": -0.6}, "emptiest_Mo_site_before_it_was_emptied": {"neighbours_A": {"Mo": [2.73, 2.73, 2.73, 2.73, 2.73, 2.73, 2.73, 2.73, 3.15, 3.15, 3.15, 3.15, 3.15, 3.15]}, "next_atom_beyond_those_A": 4.46, "Voronoi_volume_A3": 15.6}, "nearest_atom_to_that_site_now_A": 2.68, "Ag_to_that_A": 4.44, "over_the_lowest_form_eV": {"r²SCAN": 0.53}}], "lowest_form_over_the_lowest_state_of_Ag_here_eV": {"r²SCAN": 2.56, "PBEsol": 2.5, "RPBE": 2.28}, "main_hops": [{"hop": 1, "between_forms": ["A", "A"], "atoms_that_move_A": [["Ag", 2.23]], "Ag_at_the_top": {"neighbours_A": {"Mo": [2.7, 2.7, 2.7, 2.7, 2.7, 2.7]}, "next_atom_beyond_those_A": 3.37, "Voronoi_volume_A3": 19.8, "Bader_charge_e": -0.46}, "top_over_its_two_ends_eV": {"r²SCAN": [0.61, 0.61]}, "top_over_the_lowest_form_eV": {"r²SCAN": 0.61}}, {"hop": 2, "between_forms": ["A", "B"], "atoms_that_move_A": [["Mo", 2.67]], "Mo_at_the_top": {"neighbours_A": {"Mo": [2.64, 2.64, 2.65, 2.71, 2.71, 2.76, 3.19, 3.19], "Ag": [2.98]}, "next_atom_beyond_those_A": 3.61, "Voronoi_volume_A3": 18.9, "Bader_charge_e": 0.14}, "top_over_its_two_ends_eV": {"r²SCAN": [1.39, 0.87]}, "top_over_the_lowest_form_eV": {"r²SCAN": 1.39}}], "lowest_route_in_any_direction": {"hops_in_a_repeat": 7, "repeat_A": 2.74, "highest_hop": 2, "migration_barrier_eV": {"r²SCAN": 1.39, "PBEsol": 1.3, "RPBE": 1.25}}}, {"defect": "Ag as an interstitial, or on a site beside an interstitial Mo atom", "not_calculated": "The learned potential put this defect's forms, and any routes that it found, over 1 eV above another's."}], "at_the_boundary": [{"defect": "Ag on a site", "searched": {"PET-MAD": {"starts": 21, "forms": 5}, "r²SCAN": {"forms": 2}}, "forms": [{"form": "A", "Ag": {"height_A": 0.0, "neighbours_A": {"Mo": [2.66, 2.67, 2.82, 2.82, 2.96, 2.97, 3.02, 3.03, 3.14, 3.15, 3.23, 3.23, 3.35, 3.36]}, "next_atom_beyond_those_A": 4.04, "Voronoi_volume_A3": 18.1, "from_the_nearest_Mo_site_A": 0.19, "Bader_charge_e": -0.56}, "over_the_lowest_form_eV": {"r²SCAN": 0.0}}], "lowest_form_over_the_lowest_state_of_Ag_here_eV": {"r²SCAN": 0.0, "PBEsol": 0.0, "RPBE": 0.0}}, {"defect": "Ag in place of Mo, with one Mo vacancy", "not_calculated": "The learned potential put this defect's forms, and any routes that it found, over 1 eV above another's."}, {"defect": "Ag as an interstitial, or on a site beside an interstitial Mo atom", "searched": {"PET-MAD": {"starts": 154, "forms": 44, "paths": 1017}, "r²SCAN": {"forms": 16, "paths": 18, "further_tops_looked_at": 25}}, "forms": [{"form": "A", "Ag": {"height_A": 1.04, "neighbours_A": {"Mo": [2.66, 2.75, 2.8, 2.91, 2.92, 2.92, 2.94, 3.09, 3.11, 3.18, 3.25, 3.26, 3.3]}, "next_atom_beyond_those_A": 3.81, "Voronoi_volume_A3": 18.4, "from_the_nearest_Mo_site_A": 0.27, "Bader_charge_e": -0.56}, "Mo_atom_farthest_off_a_site": {"height_A": 0.02, "neighbours_A": {"Mo": [2.42, 2.46, 2.49, 2.5, 2.75, 2.78, 3.01], "Ag": [2.94]}, "next_atom_beyond_those_A": 3.27, "Voronoi_volume_A3": 15.6, "from_the_nearest_Mo_site_A": 1.66}, "Ag_to_that_A": 2.94, "host_atoms_well_off_their_sites": 3, "over_the_lowest_form_eV": {"r²SCAN": 0.0}}, {"form": "B", "Ag": {"height_A": 1.16, "neighbours_A": {"Mo": [2.7, 2.74, 2.74, 2.77, 2.81, 2.83, 3.0, 3.05, 3.08, 3.16, 3.24, 3.31]}, "next_atom_beyond_those_A": 3.44, "Voronoi_volume_A3": 17.8, "from_the_nearest_Mo_site_A": 0.19, "Bader_charge_e": -0.56}, "Mo_atom_farthest_off_a_site": {"height_A": 0.05, "neighbours_A": {"Mo": [2.44, 2.45, 2.51, 2.54, 2.79, 2.79, 2.9, 2.95]}, "next_atom_beyond_those_A": 3.37, "Voronoi_volume_A3": 15.9, "from_the_nearest_Mo_site_A": 1.55}, "Ag_to_that_A": 3.77, "host_atoms_well_off_their_sites": 3, "over_the_lowest_form_eV": {"r²SCAN": 0.02}}, {"form": "C", "Ag": {"height_A": 0.28, "neighbours_A": {"Mo": [2.61, 2.62, 2.64, 2.73, 2.74, 2.75, 2.89, 2.97, 2.99, 3.15, 3.2]}, "next_atom_beyond_those_A": 3.5, "Voronoi_volume_A3": 16.6, "from_the_nearest_Mo_site_A": 0.77, "Bader_charge_e": -0.66}, "Mo_atom_farthest_off_a_site": {"height_A": 0.3, "neighbours_A": {"Mo": [2.37, 2.49, 2.58, 2.61, 2.71], "Ag": [2.61]}, "next_atom_beyond_those_A": 3.04, "Voronoi_volume_A3": 15.6, "from_the_nearest_Mo_site_A": 1.25}, "Ag_to_that_A": 2.61, "host_atoms_well_off_their_sites": 2, "over_the_lowest_form_eV": {"r²SCAN": 0.16}}, {"form": "D", "Ag": {"height_A": 0.46, "neighbours_A": {"Mo": [2.49, 2.5, 2.63, 2.66, 2.73, 2.8, 2.93, 2.94, 2.94, 3.03]}, "next_atom_beyond_those_A": 3.62, "Voronoi_volume_A3": 15.9, "from_the_nearest_Mo_site_A": 1.21, "Bader_charge_e": -0.72}, "Mo_atom_farthest_off_a_site": {"height_A": 0.34, "neighbours_A": {"Mo": [2.37, 2.49, 2.63, 2.74, 2.84, 2.87, 2.94], "Ag": [2.5]}, "next_atom_beyond_those_A": 3.19, "Voronoi_volume_A3": 15.5, "from_the_nearest_Mo_site_A": 1.31}, "Ag_to_that_A": 2.5, "host_atoms_well_off_their_sites": 1, "over_the_lowest_form_eV": {"r²SCAN": 0.36}}, {"form": "E", "Ag": {"height_A": 1.25, "neighbours_A": {"Mo": [2.6, 2.69, 2.75, 2.79, 2.81, 2.83, 2.93, 2.99, 2.99, 3.0, 3.03, 3.1]}, "next_atom_beyond_those_A": 3.78, "Voronoi_volume_A3": 16.9, "from_the_nearest_Mo_site_A": 0.29, "Bader_charge_e": -0.66}, "Mo_atom_farthest_off_a_site": {"height_A": 0.31, "neighbours_A": {"Mo": [2.35, 2.41, 2.46, 2.53, 2.66, 2.71, 2.83, 2.84, 2.9]}, "next_atom_beyond_those_A": 3.16, "Voronoi_volume_A3": 14.0, "from_the_nearest_Mo_site_A": 1.68}, "Ag_to_that_A": 4.83, "host_atoms_well_off_their_sites": 1, "over_the_lowest_form_eV": {"r²SCAN": 0.48}}, {"form": "F", "Ag": {"height_A": 0.47, "neighbours_A": {"Mo": [2.53, 2.54, 2.57, 2.64, 2.67, 2.8, 2.87, 2.9, 2.93, 2.95]}, "next_atom_beyond_those_A": 3.63, "Voronoi_volume_A3": 15.5, "from_the_nearest_Mo_site_A": 1.39, "Bader_charge_e": -0.8}, "host_atoms_well_off_their_sites": 1, "over_the_lowest_form_eV": {"r²SCAN": 0.49}}, {"form": "G", "Ag": {"height_A": 1.26, "neighbours_A": {"Mo": [2.45, 2.48, 2.66, 2.67, 2.68, 2.69, 2.82, 2.89, 2.89]}, "next_atom_beyond_those_A": 3.33, "Voronoi_volume_A3": 15.4, "from_the_nearest_Mo_site_A": 0.96, "Bader_charge_e": -0.8}, "Mo_atom_farthest_off_a_site": {"height_A": 0.35, "neighbours_A": {"Mo": [2.4, 2.5, 2.59, 2.59, 2.66, 2.72, 2.85], "Ag": [2.45]}, "next_atom_beyond_those_A": 3.06, "Voronoi_volume_A3": 14.3, "from_the_nearest_Mo_site_A": 1.56}, "Ag_to_that_A": 2.45, "host_atoms_well_off_their_sites": 1, "over_the_lowest_form_eV": {"r²SCAN": 0.49}}, {"form": "H", "Ag": {"height_A": 0.01, "neighbours_A": {"Mo": [2.72, 2.75, 2.9, 2.91, 2.97, 2.98, 3.01, 3.1, 3.1, 3.13, 3.24, 3.25, 3.32, 3.33, 3.35]}, "next_atom_beyond_those_A": 4.02, "Voronoi_volume_A3": 18.8, "from_the_nearest_Mo_site_A": 0.11, "Bader_charge_e": -0.47}, "Mo_atom_farthest_off_a_site": {"height_A": 0.2, "neighbours_A": {"Mo": [2.37, 2.41, 2.48, 2.55, 2.61, 2.7, 2.76, 2.77], "Ag": [2.9]}, "next_atom_beyond_those_A": 3.34, "Voronoi_volume_A3": 13.8, "from_the_nearest_Mo_site_A": 1.71}, "Ag_to_that_A": 2.9, "host_atoms_well_off_their_sites": 1, "over_the_lowest_form_eV": {"r²SCAN": 0.5}}], "lowest_form_over_the_lowest_state_of_Ag_here_eV": {"r²SCAN": 1.88, "PBEsol": 1.79, "RPBE": 1.73}, "main_hops": [{"hop": 1, "between_forms": ["D", "C"], "atoms_that_move_A": [["Ag", 1.59], ["Mo", 1.46], ["Mo", 1.09], ["Mo", 1.01]], "Ag_at_the_top": {"height_A": 0.01, "neighbours_A": {"Mo": [2.53, 2.53, 2.56, 2.56, 2.87, 2.87, 2.89, 2.9]}, "next_atom_beyond_those_A": 3.42, "Voronoi_volume_A3": 16.6, "Bader_charge_e": -0.61}, "top_over_its_two_ends_eV": {"r²SCAN": [0.1, 0.3]}, "top_over_the_lowest_form_eV": {"r²SCAN": 0.46}}, {"hop": 2, "between_forms": ["H", "one that isn't listed"], "atoms_that_move_A": [["Mo", 0.83]], "Mo_at_the_top": {"height_A": 1.27, "neighbours_A": {"Mo": [2.42, 2.43, 2.59, 2.62, 2.67, 2.85, 2.92, 2.94]}, "next_atom_beyond_those_A": 3.1, "Voronoi_volume_A3": 15.7, "Bader_charge_e": -0.09}, "top_over_the_lowest_form_eV": {"r²SCAN": 0.61}}, {"hop": 3, "between_forms": ["H", "one that isn't listed"], "atoms_that_move_A": [["Mo", 1.03], ["Mo", 0.83]], "Mo_at_the_top": {"height_A": 1.27, "neighbours_A": {"Mo": [2.42, 2.43, 2.58, 2.63, 2.69, 2.81, 2.89, 2.96]}, "next_atom_beyond_those_A": 3.07, "Voronoi_volume_A3": 15.7, "Bader_charge_e": -0.1}, "top_over_the_lowest_form_eV": {"r²SCAN": 0.63}}, {"hop": 4, "between_forms": ["H", "C"], "atoms_that_move_A": [["Mo", 2.27], ["Mo", 1.6], ["Mo", 1.08], ["Mo", 0.81]], "Mo_at_the_top": {"height_A": 0.98, "neighbours_A": {"Mo": [2.44, 2.49, 2.49, 2.59, 2.62, 2.63, 2.96], "Ag": [2.7]}, "next_atom_beyond_those_A": 3.31, "Voronoi_volume_A3": 15.2, "Bader_charge_e": -0.09}, "top_over_its_two_ends_eV": {"r²SCAN": [0.16, 0.5]}, "top_over_the_lowest_form_eV": {"r²SCAN": 0.66}}, {"hop": 5, "between_forms": ["A", "F"], "atoms_that_move_A": [["Mo", 2.62], ["Ag", 1.18], ["Mo", 1.04]], "Ag_at_the_top": {"height_A": 0.5, "neighbours_A": {"Mo": [2.52, 2.55, 2.64, 2.65, 2.73, 2.74, 2.91, 2.93, 2.93, 3.1, 3.18]}, "next_atom_beyond_those_A": 3.76, "Voronoi_volume_A3": 15.8, "Bader_charge_e": -0.79}, "top_over_its_two_ends_eV": {"r²SCAN": [0.66, 0.17]}, "top_over_the_lowest_form_eV": {"r²SCAN": 0.66}}, {"hop": 6, "between_forms": ["E", "G"], "atoms_that_move_A": [["Mo", 2.03], ["Mo", 1.52]], "Mo_at_the_top": {"height_A": 0.79, "neighbours_A": {"Mo": [2.43, 2.48, 2.5, 2.59, 2.75], "Ag": [2.58]}, "next_atom_beyond_those_A": 3.07, "Voronoi_volume_A3": 15.9, "Bader_charge_e": 0.03}, "top_over_its_two_ends_eV": {"r²SCAN": [0.4, 0.39]}, "top_over_the_lowest_form_eV": {"r²SCAN": 0.89}}], "lowest_route_along_[001]": {"hops_in_a_repeat": 6, "repeat_A": {"[001]": 3.15, "[1-30]": 0.0}, "highest_hop": 4, "migration_barrier_eV": {"r²SCAN": 0.66, "PBEsol": 0.66, "RPBE": 0.59}}, "lowest_route_along_[1-30]": {"hops_in_a_repeat": 8, "repeat_A": {"[001]": 1.58, "[1-30]": 4.98}, "highest_hop": 6, "migration_barrier_eV": {"r²SCAN": 0.89, "PBEsol": 0.83, "RPBE": 0.89}}}], "result": {"in the perfect crystal": {"carried_in_r²SCAN_by": "Ag in place of Mo, with one Mo vacancy", "activation_energy_eV": {"r²SCAN": 3.96, "PBEsol": 3.79, "RPBE": 3.53}}, "along [001]": {"carried_in_r²SCAN_by": "Ag as an interstitial, or on a site beside an interstitial Mo atom", "activation_energy_eV": {"r²SCAN": 2.53, "PBEsol": 2.45, "RPBE": 2.32}}, "along [1-30]": {"carried_in_r²SCAN_by": "Ag as an interstitial, or on a site beside an interstitial Mo atom", "activation_energy_eV": {"r²SCAN": 2.76, "PBEsol": 2.62, "RPBE": 2.62}}, "segregation_energy_eV_negative_if_bound": {"r²SCAN": -0.73, "PBEsol": -0.67, "RPBE": -0.69}, "easiest_top_over_the_lowest_state_in_the_perfect_crystal_eV": {"r²SCAN": 1.81, "PBEsol": 1.78, "RPBE": 1.63}, "easiest_direction_less_the_perfect_crystal_eV": {"r²SCAN": -1.42, "PBEsol": -1.35, "RPBE": -1.21}, "agreement": "The methods agree on the sign. In r²SCAN, PBEsol and RPBE the activation energy is lower along the boundary. They span 0.21 eV, or 15% of the largest.", "with_the_segregation_energy_counted": {"about": "That difference plus the segregation energy is the change in the activation energy of the flux of Ag, while it's dilute and in equilibrium with the perfect crystal. A strongly bound one soon fills its sites, and then gains less.", "easiest_direction_less_the_perfect_crystal_eV": {"r²SCAN": -2.15, "PBEsol": -2.02, "RPBE": -1.9}, "agreement": "The methods agree on the sign. In r²SCAN, PBEsol and RPBE that flux has a lower activation energy along the boundary. They span 0.25 eV, or 12% of the largest."}, "log10_rates": {"about": "The common logarithm of (kT/h) exp(−E/kT), per second, with that activation energy as E. The prefactor is assumed, and entropies and correlation are left out, so it may be off by a few powers of ten.", "at_100_C": {"easiest direction": {"r²SCAN": -21.3, "PBEsol": -20.2, "RPBE": -18.4, "spread": 2.9}, "perfect crystal": {"r²SCAN": -40.6, "PBEsol": -38.3, "RPBE": -34.8, "spread": 5.8}}, "at_400_C": {"easiest direction": {"r²SCAN": -5.8, "PBEsol": -5.2, "RPBE": -4.2, "spread": 1.6}, "perfect crystal": {"r²SCAN": -16.5, "PBEsol": -15.2, "RPBE": -13.3, "spread": 3.2}}}}, "structures": {"of": "Ag as an interstitial, or on a site beside an interstitial Mo atom, at the boundary, relaxed in r²SCAN", "cell_A": [[7.8769, 4.9818, 0.0], [-7.8769, 4.9818, 0.0], [0.0, 0.0, 26.3914]], "boundary_at_z_A": 13.2, "symbols": "Mo Mo Mo Mo Mo Mo Mo Mo Mo Mo Mo Mo Mo Mo Mo Mo Mo Mo Mo Mo Mo Mo Mo Mo Mo Mo Mo Mo Mo Mo Mo Mo Mo Mo Mo Mo Mo Mo Mo Mo Mo Mo Mo Mo Mo Mo Mo Mo Mo Mo Mo Mo Mo Mo Mo Mo Mo Mo Mo Mo Mo Mo Mo Mo Mo Mo Mo Mo Mo Mo Mo Mo Mo Mo Mo Mo Mo Mo Mo Mo Mo Mo Mo Mo Mo Mo Mo Mo Mo Mo Mo Mo Mo Mo Mo Mo Mo Mo Mo Mo Mo Mo Mo Mo Mo Mo Mo Mo Mo Mo Mo Mo Mo Mo Mo Mo Mo Mo Mo Mo Mo Mo Mo Mo Mo Mo Mo Mo Mo Mo Ag", "lowest_form_A": [[-3.15, 9.43, 0.0], [-3.57, 6.48, 1.19], [-2.73, 6.48, 25.2], [0.0, 9.43, 0.0], [-0.42, 6.48, 1.19], [0.42, 6.48, 25.2], [1.58, 4.44, 0.0], [1.15, 1.5, 1.19], [2.0, 1.5, 25.2], [3.15, 9.43, 0.0], [2.73, 6.48, 1.19], [3.57, 6.48, 25.2], [6.3, 9.43, 0.0], [5.88, 6.48, 1.19], [6.72, 6.48, 25.2], [-1.92, 8.48, 2.09], [-1.95, 5.47, 3.09], [-3.54, 7.48, 4.09], [-1.98, 9.46, 5.06], [-1.99, 6.48, 6.05], [-3.58, 8.47, 7.06], [-3.6, 5.48, 8.04], [-2.03, 7.48, 9.02], [-0.52, 9.44, 10.01], [-3.62, 6.42, 10.99], [-2.22, 8.36, 12.05], [-1.36, 5.57, 13.25], [-1.08, 8.5, 14.45], [-2.61, 6.52, 15.48], [-2.69, 9.48, 16.35], [-1.1, 7.47, 17.39], [-2.69, 5.47, 18.38], [-2.71, 8.48, 19.34], [-1.16, 6.47, 20.35], [-1.18, 9.46, 21.32], [-2.76, 7.48, 22.31], [-4.35, 5.47, 23.31], [-1.23, 8.48, 24.3], [1.24, 8.48, 2.09], [1.2, 5.47, 3.09], [-0.38, 7.48, 4.09], [1.18, 9.46, 5.05], [1.16, 6.48, 6.05], [-0.44, 8.47, 7.05], [-0.44, 5.49, 8.04], [1.12, 7.48, 9.02], [2.65, 9.47, 10.07], [-0.42, 6.49, 11.02], [0.9, 8.52, 11.92], [1.58, 5.55, 13.2], [1.02, 1.5, 10.79], [0.45, 6.47, 15.38], [0.47, 9.45, 16.38], [2.04, 7.49, 17.33], [0.44, 5.48, 18.36], [0.44, 8.47, 19.34], [1.99, 6.47, 20.32], [1.98, 9.45, 21.35], [0.39, 7.48, 22.3], [-1.2, 5.46, 23.31], [1.92, 8.47, 24.31], [2.81, 3.5, 2.09], [2.78, 0.49, 3.08], [1.19, 2.5, 4.09], [2.75, 4.49, 5.06], [2.74, 1.5, 6.04], [1.15, 3.5, 7.04], [1.13, 0.49, 7.99], [2.7, 2.5, 8.99], [4.25, 4.49, 10.04], [1.52, 1.2, 13.21], [2.63, 3.44, 12.0], [3.93, 0.75, 13.46], [3.58, 3.47, 14.42], [2.13, 1.46, 15.62], [2.02, 4.49, 16.37], [3.63, 2.5, 17.41], [2.02, 0.48, 18.41], [2.01, 3.49, 19.35], [3.57, 1.49, 20.35], [3.55, 4.48, 21.33], [1.96, 2.49, 22.31], [0.38, 0.48, 23.31], [3.49, 3.49, 24.3], [4.39, 8.48, 2.1], [4.35, 5.47, 3.09], [2.76, 7.48, 4.09], [4.33, 9.47, 5.06], [4.31, 6.48, 6.05], [2.71, 8.48, 7.06], [2.71, 5.5, 8.04], [4.25, 7.49, 9.01], [5.85, 9.49, 10.03], [2.69, 6.5, 11.03], [4.3, 8.49, 11.95], [4.46, 5.58, 13.13], [5.32, 8.36, 14.38], [3.58, 6.41, 15.4], [3.69, 9.44, 16.41], [5.18, 7.46, 17.38], [3.6, 5.48, 18.36], [3.58, 8.46, 19.35], [5.14, 6.47, 20.35], [5.13, 9.46, 21.33], [3.54, 7.47, 22.3], [1.95, 5.47, 23.3], [5.07, 8.47, 24.3], [7.54, 8.48, 2.09], [7.5, 5.47, 3.08], [5.92, 7.48, 4.08], [7.48, 9.47, 5.06], [7.46, 6.48, 6.04], [5.86, 8.49, 7.04], [5.84, 5.48, 8.01], [7.4, 7.49, 8.97], [9.01, 9.49, 10.02], [5.76, 6.52, 10.88], [7.46, 8.49, 11.96], [7.05, 5.72, 12.89], [8.38, 8.44, 14.4], [6.81, 6.42, 15.39], [6.78, 9.45, 16.35], [8.33, 7.48, 17.4], [6.75, 5.47, 18.35], [6.73, 8.46, 19.34], [8.29, 6.47, 20.35], [8.28, 9.46, 21.33], [6.69, 7.48, 22.3], [5.1, 5.46, 23.31], [8.22, 8.48, 24.3], [2.21, 8.49, 14.24]], "top_of_the_easiest_route_A": [[-3.15, 9.43, 0.0], [-3.57, 6.48, 1.19], [-2.73, 6.48, 25.2], [0.0, 9.43, 0.0], [-0.42, 6.48, 1.19], [0.42, 6.48, 25.2], [1.58, 4.44, 0.0], [1.15, 1.5, 1.19], [2.0, 1.5, 25.2], [3.15, 9.43, 0.0], [2.73, 6.48, 1.19], [3.57, 6.48, 25.2], [6.3, 9.43, 0.0], [5.88, 6.48, 1.19], [6.72, 6.48, 25.2], [-1.9, 8.48, 2.09], [-1.93, 5.48, 3.09], [-3.5, 7.49, 4.09], [-1.93, 9.48, 5.06], [-1.94, 6.5, 6.05], [-3.53, 8.49, 7.05], [-3.53, 5.51, 8.02], [-1.96, 7.51, 9.01], [-0.42, 9.5, 10.03], [-3.5, 6.5, 10.94], [-2.09, 8.46, 11.97], [-1.53, 5.53, 13.17], [-1.22, 8.43, 14.42], [-2.73, 6.42, 15.39], [-2.76, 9.41, 16.39], [-1.2, 7.42, 17.36], [-2.78, 5.44, 18.33], [-2.77, 8.45, 19.35], [-1.21, 6.46, 20.34], [-1.21, 9.45, 21.33], [-2.8, 7.47, 22.31], [-4.37, 5.46, 23.31], [-1.25, 8.47, 24.3], [1.25, 8.48, 2.09], [1.22, 5.48, 3.09], [-0.35, 7.49, 4.09], [1.22, 9.48, 5.07], [1.21, 6.49, 6.05], [-0.38, 8.5, 7.05], [-0.38, 5.51, 8.05], [1.19, 7.5, 9.02], [2.75, 9.51, 10.04], [-0.36, 6.5, 11.03], [1.05, 8.45, 11.92], [1.51, 5.44, 13.13], [1.01, 9.8, 14.17], [0.4, 6.46, 15.29], [0.36, 9.42, 16.55], [1.97, 7.46, 17.32], [0.37, 5.47, 18.33], [0.38, 8.44, 19.38], [1.94, 6.46, 20.32], [1.94, 9.45, 21.33], [0.36, 7.47, 22.31], [-1.22, 5.46, 23.3], [1.9, 8.47, 24.3], [2.82, 3.5, 2.09], [2.8, 0.5, 3.09], [1.22, 2.51, 4.09], [2.79, 4.5, 5.06], [2.79, 1.51, 6.05], [1.21, 3.51, 7.05], [1.2, 0.53, 8.05], [2.77, 2.5, 9.02], [4.31, 4.51, 10.02], [1.17, 1.51, 11.03], [2.72, 3.44, 11.96], [4.34, -1.45, 11.89], [3.6, 3.51, 14.42], [2.06, 1.59, 15.6], [1.93, 4.49, 16.35], [3.56, 2.48, 17.41], [1.98, 0.49, 18.4], [1.95, 3.49, 19.35], [3.52, 1.48, 20.35], [3.51, 4.47, 21.34], [1.93, 2.49, 22.31], [0.36, 0.48, 23.31], [3.48, 3.49, 24.3], [4.4, 8.48, 2.09], [4.37, 5.48, 3.09], [2.8, 7.49, 4.09], [4.37, 9.48, 5.06], [4.36, 6.49, 6.04], [2.77, 8.5, 7.06], [2.77, 5.5, 8.03], [4.33, 7.51, 8.99], [5.93, 9.53, 9.99], [2.77, 6.5, 11.01], [2.64, 7.81, 13.82], [4.52, 5.57, 13.13], [5.38, 8.34, 14.29], [3.6, 6.33, 15.48], [3.54, 9.41, 16.27], [5.14, 7.46, 17.36], [3.52, 5.46, 18.37], [3.53, 8.46, 19.31], [5.09, 6.46, 20.35], [5.09, 9.45, 21.32], [3.51, 7.47, 22.3], [1.93, 5.46, 23.3], [5.06, 8.47, 24.3], [7.55, 8.48, 2.1], [7.52, 5.48, 3.09], [5.95, 7.49, 4.09], [7.52, 9.48, 5.07], [7.51, 6.5, 6.05], [5.93, 8.5, 7.04], [5.92, 5.5, 8.01], [7.51, 7.51, 9.01], [9.09, 9.51, 10.02], [5.84, 6.55, 10.87], [7.47, 8.55, 11.91], [7.16, 5.86, 12.8], [8.37, 8.29, 14.35], [6.7, 6.38, 15.41], [6.71, 9.45, 16.3], [8.25, 7.47, 17.41], [6.67, 5.46, 18.4], [6.68, 8.47, 19.33], [8.25, 6.46, 20.35], [8.24, 9.46, 21.32], [6.66, 7.47, 22.3], [5.08, 5.46, 23.31], [8.2, 8.48, 24.3], [3.41, 0.75, 13.33]]}, "notes_on_the_results": {"doubts": ["For Ag as an interstitial, or on a site beside an interstitial Mo atom, at the boundary: at its highest point along [1-30] the two sides have sheared by 0.6 Å, which one defect couldn't do to a wide boundary, so that barrier may depend on the cell's width."]}, "run_times": ["search for forms and paths on the learned potential PET-MAD, 22 runs (127 to 131 atoms): 2 to 4,247 s each on 8 vCPUs (AMD EPYC, Intel Xeon).", "search for forms and paths on the learned potential PET-MAD, 2 runs (129 to 131 atoms): 1,841 to 5,079 s each on 16 vCPUs (AMD EPYC).", "force constants on the learned potential PET-MAD, from which DFT's optimiser starts, 15 runs (130 to 131 atoms): 32 to 134 s each on 8 vCPUs (AMD EPYC, Intel Xeon).", "r²SCAN relaxations of forms, paths and saddles in the DFT code, 18 runs (130 to 131 atoms): 22 to 233 s each on one H100.", "r²SCAN single point, with a search for lower electronic states, in the DFT code, 20 runs (127 to 131 atoms): 32 to 61 s each on one H100.", "PBEsol stresses of the perfect crystal, for its lattice, in the DFT code (1 atoms): 5 s on 16 vCPUs (AMD EPYC).", "PBEsol single point, with a search for lower electronic states, in the DFT code, 9 runs (127 to 131 atoms): 20 to 32 s each on one H100.", "RPBE stresses of the perfect crystal, for its lattice, in the DFT code (1 atoms): 4 s on 16 vCPUs (AMD EPYC).", "RPBE single point, with a search for lower electronic states, in the DFT code, 9 runs (127 to 131 atoms): 16 to 39 s each on one H100.", "r²SCAN single point, with a search for lower electronic states, in the DFT code, 2 runs (128 to 130 atoms): 265 to 606 s each on 16 vCPUs (AMD EPYC).", "PBEsol single point, with a search for lower electronic states, in the DFT code, 2 runs (128 to 130 atoms): 200 to 306 s each on 16 vCPUs (AMD EPYC).", "RPBE single point, with a search for lower electronic states, in the DFT code, 2 runs (128 to 130 atoms): 136 to 324 s each on 16 vCPUs (AMD EPYC).", "r²SCAN relaxations of forms, paths and saddles in the DFT code, 5 runs (127 to 128 atoms): 434 to 1,619 s each on 8 vCPUs (AMD EPYC 9755)."]}